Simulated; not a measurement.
{"formula": "Ca2NbO3N", "space_group": "Cmc2_1", "property": "infrared spectrum", "method": {"name": "r²SCAN, from the harmonic vibrations at Γ and the Born charges", "program": "dft", "known_error": "In our tests of r²SCAN on 200 measured infrared and Raman lines of 41 crystals, half of the frequencies were within 1.6% and nine in ten within 7%, soft ones worst, but no intensity was compared with a measurement."}, "notes": ["By symmetry, the optical modes are 9A2, seen in Raman spectra alone; and 11A1 + 8B1 + 11B2, seen in both Raman and infrared spectra.", "Only a few kinds of bond are examined in naming a mode's motion, so it may also stretch others.", "The lines are at their harmonic, transverse frequencies. Stability away from Γ wasn't calculated. Intensities are areas, averaged over directions and for a mole of the formula as it's written. A relative one has the largest as 100, and is null where symmetry forbids the line. Brackets give the direction of the field that is absorbed. Only the main shares of the kinetic energy are given.", "The remaining notes are on the crystal's structure and ground state.", "In a wide-gap oxide of Ti, V, Nb, Ta, Mo or W, the gap in r²SCAN is typically 0 to 15% below the measured edge of absorption, by our tests."], "caution": "Some of these results are doubtful; see the notes after them.", "structure": {"cell": {"a": 11.104, "b": 6.1, "c": 5.836}, "sites": [["Ca", "8b", 0.148, 0.155, 0], ["Nb", "4a", 0, 0.3088, 0.4592], ["O", "4a", 0, 0.08, 0.7026], ["O", "8b", 0.1695, 0.2167, 0.398], ["N", "4a", 0, 0.4299, 0.1207]], "relaxed_in": "r²SCAN", "starting_structure": "a guess, made by putting other elements into another crystal's structure, and relaxing or resizing it with learned potentials"}, "values": {"infrared_active_lines": 30, "strongest_line_cm-1": 745, "its_intensity_km_per_mol": 1130, "total_intensity_km_per_mol": 8583, "highest_polar_longitudinal_frequency_cm-1": 973, "lines": [{"frequency_cm-1": 116, "symmetry": "A1 (∥ c)", "relative_intensity": 2, "raman_active": true, "kinetic_energy": "Ca 47%, Nb 33%"}, {"frequency_cm-1": 145, "symmetry": "A2", "relative_intensity": null, "raman_active": true, "kinetic_energy": "Ca 48%, Nb 23%, O 20%"}, {"frequency_cm-1": 171, "symmetry": "B1 (∥ a)", "relative_intensity": 0, "raman_active": true, "kinetic_energy": "Ca 94%"}, {"frequency_cm-1": 182, "symmetry": "A2", "relative_intensity": null, "raman_active": true, "kinetic_energy": "Ca 52%, Nb 24%, O 23%"}, {"frequency_cm-1": 194, "symmetry": "A2", "relative_intensity": null, "raman_active": true, "kinetic_energy": "Ca 49%, O 40%"}, {"frequency_cm-1": 203, "symmetry": "B2 (∥ b)", "relative_intensity": 13, "raman_active": true, "kinetic_energy": "Nb 46%, Ca 42%"}, {"frequency_cm-1": 211, "symmetry": "A1 (∥ c)", "relative_intensity": 9, "raman_active": true, "kinetic_energy": "Ca 50%, Nb 41%"}, {"frequency_cm-1": 231, "symmetry": "B1 (∥ a)", "relative_intensity": 1, "raman_active": true, "kinetic_energy": "O 56%, N 19%, Ca 19%"}, {"frequency_cm-1": 234, "symmetry": "A2", "relative_intensity": null, "raman_active": true, "kinetic_energy": "Ca 89%"}, {"frequency_cm-1": 235, "symmetry": "B2 (∥ b)", "relative_intensity": 8, "raman_active": true, "kinetic_energy": "Ca 54%, Nb 40%"}, {"frequency_cm-1": 243, "symmetry": "B1 (∥ a)", "relative_intensity": 2, "raman_active": true, "kinetic_energy": "Ca 89%"}, {"frequency_cm-1": 243, "symmetry": "B2 (∥ b)", "relative_intensity": 0, "raman_active": true, "kinetic_energy": "Ca 74%"}, {"frequency_cm-1": 250, "symmetry": "A1 (∥ c)", "relative_intensity": 21, "raman_active": true, "kinetic_energy": "O 55%, Ca 32%"}, {"frequency_cm-1": 266, "symmetry": "A1 (∥ c)", "relative_intensity": 5, "raman_active": true, "kinetic_energy": "Ca 65%, Nb 22%"}, {"frequency_cm-1": 272, "symmetry": "B1 (∥ a)", "relative_intensity": 17, "raman_active": true, "kinetic_energy": "Ca 53%, O 29%, Nb 18%"}, {"frequency_cm-1": 287, "symmetry": "B2 (∥ b)", "relative_intensity": 4, "raman_active": true, "kinetic_energy": "Ca 65%, O 25%"}, {"frequency_cm-1": 297, "symmetry": "A2", "relative_intensity": null, "raman_active": true, "kinetic_energy": "Ca 37%, O 24%, Nb 20%"}, {"frequency_cm-1": 302, "symmetry": "A1 (∥ c)", "relative_intensity": 72, "raman_active": true, "kinetic_energy": "O 75%"}, {"frequency_cm-1": 321, "symmetry": "B2 (∥ b)", "relative_intensity": 30, "raman_active": true, "kinetic_energy": "O 79%"}, {"frequency_cm-1": 335, "symmetry": "A1 (∥ c)", "relative_intensity": 13, "raman_active": true, "kinetic_energy": "O 49%, Ca 42%"}, {"frequency_cm-1": 339, "symmetry": "A2", "relative_intensity": null, "raman_active": true, "kinetic_energy": "O 47%, Ca 21%, N 21%"}, {"frequency_cm-1": 355, "symmetry": "B2 (∥ b)", "relative_intensity": 98, "raman_active": true, "kinetic_energy": "O 79%, Nb 16%"}, {"frequency_cm-1": 364, "symmetry": "A1 (∥ c)", "relative_intensity": 0, "raman_active": true, "kinetic_energy": "O 64%, N 20%"}, {"frequency_cm-1": 366, "symmetry": "A2", "relative_intensity": null, "raman_active": true, "kinetic_energy": "O 81%, N 18%"}, {"frequency_cm-1": 371, "symmetry": "B1 (∥ a)", "relative_intensity": 3, "raman_active": true, "kinetic_energy": "O 92%"}, {"frequency_cm-1": 381, "symmetry": "A1 (∥ c)", "relative_intensity": 57, "raman_active": true, "kinetic_energy": "N 54%, O 24%"}, {"frequency_cm-1": 409, "symmetry": "B2 (∥ b)", "relative_intensity": 3, "raman_active": true, "kinetic_energy": "O 70%, N 15%"}, {"frequency_cm-1": 421, "symmetry": "B1 (∥ a)", "relative_intensity": 77, "raman_active": true, "kinetic_energy": "N 36%, O 35%, Nb 27%"}, {"frequency_cm-1": 441, "symmetry": "A2", "relative_intensity": null, "raman_active": true, "kinetic_energy": "O 73%, N 27%"}, {"frequency_cm-1": 447, "symmetry": "B1 (∥ a)", "relative_intensity": 7, "raman_active": true, "kinetic_energy": "O 65%, N 35%"}, {"frequency_cm-1": 488, "symmetry": "B2 (∥ b)", "relative_intensity": 0, "raman_active": true, "kinetic_energy": "N 61%, O 26%"}, {"frequency_cm-1": 514, "symmetry": "B2 (∥ b)", "relative_intensity": 0, "raman_active": true, "kinetic_energy": "O 83%"}, {"frequency_cm-1": 531, "symmetry": "B1 (∥ a)", "relative_intensity": 84, "raman_active": true, "kinetic_energy": "O 94%"}, {"frequency_cm-1": 536, "symmetry": "A1 (∥ c)", "relative_intensity": 17, "raman_active": true, "kinetic_energy": "O 92%"}, {"frequency_cm-1": 547, "symmetry": "A2", "relative_intensity": null, "raman_active": true, "kinetic_energy": "O 85%"}, {"frequency_cm-1": 559, "symmetry": "B2 (∥ b)", "relative_intensity": 70, "raman_active": true, "kinetic_energy": "O 81%"}, {"frequency_cm-1": 642, "symmetry": "A1 (∥ c)", "relative_intensity": 0, "raman_active": true, "kinetic_energy": "O 89%"}, {"frequency_cm-1": 745, "symmetry": "A1 (∥ c)", "relative_intensity": 100, "raman_active": true, "kinetic_energy": "N 87%", "motion": "stretches Nb–N"}, {"frequency_cm-1": 927, "symmetry": "B2 (∥ b)", "relative_intensity": 44, "raman_active": true, "kinetic_energy": "N 84%", "motion": "stretches Nb–N"}]}, "ground_state": {"method": "r²SCAN", "program": "dft", "energy_above_hull_meV_per_atom": 2, "magnetic_order": "none"}, "notes_on_the_results": {"notes": ["The second strongest line, at 355 cm⁻¹, is 98% as strong as the strongest, so a small error could make them change places.", "The Born charges, as means over directions and each element's atoms, are 2.44 for Ca, 5.56 for Nb, −2.46 for O and −3.07 for N. A line's dipole needn't follow from the mean Born charges, since their principal values run from 4.48 to 6.63 for Nb, from −4.17 to −1.57 for O and from −5.98 to −1.24 for N."]}, "run_times": {"this_property": ["r²SCAN DFPT Γ-point phonons, permittivity and Born charges with their ground state (14 atoms, 48 k-points, further k-points of its own for the field's response): 36 s on 16 vCPUs (Intel Xeon)."]}}